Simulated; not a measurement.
{"series": "Wet etching of Ge(OH)₃–OSiH₃ by OH⁻", "what_changes": "the number of explicit waters", "about": "These values are gathered from the members' own records, and the series may have further members that aren't given here. A pair of members is compared in the methods that have both. The methods disagree on it if two put it in opposite orders, each by more than any stated margin, and it's otherwise too close to tell if one is within that margin. Signs are counted likewise. A percentage is null where the mean size is within the margin. Agreement between methods doesn't show that they're right.", "quantities": [{"quantity": "the free-energy barrier at 25 °C, in kJ/mol, as the largest rise from the separate reactants, their complex or an intermediate", "methods_and_checks": ["Each cluster is a free molecule, whose name gives the bond that breaks after a dash, or as atoms 1 and 2 of its SMILES, and one step's rate isn't a film's etch rate. The functionals' values are def2-TZVPD single points by PySCF 2.15.1, in SMD water unless another continuum is named, on B3LYP-D4's structures, which a learned potential proposed, and with B3LYP-D4's vibrations. Any CCSD(T) is Psi4 1.11's DLPNO, with MP2's correction to the basis limit and ωB97M-V's solvation. The separate reactants are the cluster alone, and the etchant with its waters, each at 1 mol/L but for water, which is pure. Every method's barrier is along the path whose top is the lowest found by ωB97M-V, though it may start from a minimum beside that path, and every method's highest free energy is on that same path, which needn't be the lowest by the other methods. These calculations missed their check against measurements. ωB97M-V's barriers are 13 kJ/mol (17%) off on average for molecules in water, and order 49 of 53 clearly different pairs rightly, but its differences are about as far off as the measured ones are large. Against films' etch rates it's 27 kJ/mol (30%) off for Si, Ge and their compounds, and 44 (54%) too low for metals' oxides. It orders only 24 of 35 clear pairs of films rightly, and wrongly makes nitride faster than silica in dilute HF, and Ge slower than Si in H₂O₂.", {"for": ["no further water molecules", "1 further water molecule"], "about": "The continuum alone hydrates a small ion too weakly, so with few waters the separate reactants lie too high, by tens of kJ/mol where there are none, and the levels above them are too low. The barrier can still be much higher, with so little water to carry a proton or hydrate the group that leaves."}, "Water's own path also runs in such a bath, so a barrier above water's doesn't mean that this etchant slows the step."], "members": [{"member": "no further water molecules", "note": "Associative.", "ωB97M-V": 41.9, "PBE0-D3(BJ)": 44.7, "r²SCAN-D4": 42.5, "LC-ωPBE-D3(BJ)": 44.7, "CCSD(T)": 50.2, "ωB97M-V in C-PCM": 35.2}, {"member": "1 further water molecule", "note": "Associative.", "ωB97M-V": 32.8, "PBE0-D3(BJ)": 32.4, "r²SCAN-D4": 27.7, "LC-ωPBE-D3(BJ)": 32.5, "CCSD(T)": 42.1, "ωB97M-V in C-PCM": 24.7}, {"member": "2 further water molecules", "note": "Associative.", "ωB97M-V": 33.2, "PBE0-D3(BJ)": 38.2, "r²SCAN-D4": 28.5, "LC-ωPBE-D3(BJ)": 38.3, "ωB97M-V in C-PCM": 29.2}, {"member": "3 further water molecules", "note": "Associative.", "ωB97M-V": 29.3, "PBE0-D3(BJ)": 30.3, "r²SCAN-D4": 25.9, "LC-ωPBE-D3(BJ)": 30.4, "CCSD(T)": 38.7, "ωB97M-V in C-PCM": 31.8}, {"member": "4 further water molecules", "note": "Associative.", "ωB97M-V": 28.7, "PBE0-D3(BJ)": 29.7, "r²SCAN-D4": 24.9, "LC-ωPBE-D3(BJ)": 29.1, "ωB97M-V in C-PCM": 28.1}, {"member": "6 further water molecules", "note": "Associative.", "ωB97M-V": 32.8, "PBE0-D3(BJ)": 31.8, "r²SCAN-D4": 29.8, "LC-ωPBE-D3(BJ)": 31.4, "ωB97M-V in C-PCM": 34.9}], "agreement": {"margin": 4.0, "all methods": {"on_each_member's_sign": {"agree": 6, "disagree": 0}, "on_each_pair's_order": {"agree": 3, "disagree": 1, "too_close_to_tell": 11}}, "PBE0-D3(BJ) against ωB97M-V": {"on_each_member's_sign": {"agree": 6, "disagree": 0}, "on_each_pair's_order": {"agree": 6, "disagree": 0, "too_close_to_tell": 9}, "mean_difference": 1.4, "mean_absolute_difference_as_percent_of_the_mean_size": 5.6, "mean_absolute_difference_in_changes_between_members_as_percent_of_their_mean_size": 51.0}, "r²SCAN-D4 against ωB97M-V": {"on_each_member's_sign": {"agree": 6, "disagree": 0}, "on_each_pair's_order": {"agree": 6, "disagree": 0, "too_close_to_tell": 9}, "mean_difference": -3.23, "mean_absolute_difference_as_percent_of_the_mean_size": 10.4, "mean_absolute_difference_in_changes_between_members_as_percent_of_their_mean_size": 43.8}, "LC-ωPBE-D3(BJ) against ωB97M-V": {"on_each_member's_sign": {"agree": 6, "disagree": 0}, "on_each_pair's_order": {"agree": 6, "disagree": 0, "too_close_to_tell": 9}, "mean_difference": 1.28, "mean_absolute_difference_as_percent_of_the_mean_size": 5.6, "mean_absolute_difference_in_changes_between_members_as_percent_of_their_mean_size": 54.7}, "ωB97M-V in C-PCM against ωB97M-V": {"on_each_member's_sign": {"agree": 6, "disagree": 0}, "on_each_pair's_order": {"agree": 4, "disagree": 0, "too_close_to_tell": 11}, "mean_difference": -2.47, "mean_absolute_difference_as_percent_of_the_mean_size": 12.1, "mean_absolute_difference_in_changes_between_members_as_percent_of_their_mean_size": 106.6}, "CCSD(T) against ωB97M-V": {"on_each_member's_sign": {"agree": 3, "disagree": 0}, "on_each_pair's_order": {"agree": 2, "disagree": 0, "too_close_to_tell": 1}, "mean_difference": 9.0, "mean_absolute_difference_as_percent_of_the_mean_size": 26.0, "mean_absolute_difference_in_changes_between_members_as_percent_of_their_mean_size": 8.7}}}, {"quantity": "the path's highest free energy above the separate reactants at 25 °C, in kJ/mol", "methods_and_checks": ["Each cluster is a free molecule, whose name gives the bond that breaks after a dash, or as atoms 1 and 2 of its SMILES, and one step's rate isn't a film's etch rate. The functionals' values are def2-TZVPD single points by PySCF 2.15.1, in SMD water unless another continuum is named, on B3LYP-D4's structures, which a learned potential proposed, and with B3LYP-D4's vibrations. Any CCSD(T) is Psi4 1.11's DLPNO, with MP2's correction to the basis limit and ωB97M-V's solvation. The separate reactants are the cluster alone, and the etchant with its waters, each at 1 mol/L but for water, which is pure. Every method's barrier is along the path whose top is the lowest found by ωB97M-V, though it may start from a minimum beside that path, and every method's highest free energy is on that same path, which needn't be the lowest by the other methods. These calculations missed their check against measurements. ωB97M-V's barriers are 13 kJ/mol (17%) off on average for molecules in water, and order 49 of 53 clearly different pairs rightly, but its differences are about as far off as the measured ones are large. Against films' etch rates it's 27 kJ/mol (30%) off for Si, Ge and their compounds, and 44 (54%) too low for metals' oxides. It orders only 24 of 35 clear pairs of films rightly, and wrongly makes nitride faster than silica in dilute HF, and Ge slower than Si in H₂O₂.", {"for": ["no further water molecules", "1 further water molecule"], "about": "The continuum alone hydrates a small ion too weakly, so with few waters the separate reactants lie too high, by tens of kJ/mol where there are none, and the levels above them are too low. The barrier can still be much higher, with so little water to carry a proton or hydrate the group that leaves."}, "Water's own path also runs in such a bath, so a barrier above water's doesn't mean that this etchant slows the step."], "members": [{"member": "no further water molecules", "ωB97M-V": -10.7, "PBE0-D3(BJ)": -12.3, "r²SCAN-D4": -19.9, "LC-ωPBE-D3(BJ)": -5.8, "CCSD(T)": -7.5, "ωB97M-V in C-PCM": -42.3}, {"member": "1 further water molecule", "ωB97M-V": 2.4, "PBE0-D3(BJ)": 2.1, "r²SCAN-D4": -8.9, "LC-ωPBE-D3(BJ)": 8.2, "CCSD(T)": 9.8, "ωB97M-V in C-PCM": -18.2}, {"member": "2 further water molecules", "ωB97M-V": 12.5, "PBE0-D3(BJ)": 15.0, "r²SCAN-D4": 2.2, "LC-ωPBE-D3(BJ)": 21.0, "ωB97M-V in C-PCM": -4.3}, {"member": "3 further water molecules", "ωB97M-V": 20.4, "PBE0-D3(BJ)": 22.4, "r²SCAN-D4": 10.6, "LC-ωPBE-D3(BJ)": 30.4, "CCSD(T)": 29.8, "ωB97M-V in C-PCM": 5.1}, {"member": "4 further water molecules", "ωB97M-V": 20.0, "PBE0-D3(BJ)": 21.1, "r²SCAN-D4": 11.3, "LC-ωPBE-D3(BJ)": 29.1, "ωB97M-V in C-PCM": 4.8}, {"member": "6 further water molecules", "ωB97M-V": 18.2, "PBE0-D3(BJ)": 17.4, "r²SCAN-D4": 6.9, "LC-ωPBE-D3(BJ)": 27.7, "ωB97M-V in C-PCM": 2.7}], "agreement": {"margin": 4.0, "all methods": {"on_each_member's_sign": {"agree": 3, "disagree": 2, "too_close_to_tell": 1}, "on_each_pair's_order": {"agree": 11, "disagree": 0, "too_close_to_tell": 4}}, "PBE0-D3(BJ) against ωB97M-V": {"on_each_member's_sign": {"agree": 5, "disagree": 0, "too_close_to_tell": 1}, "on_each_pair's_order": {"agree": 11, "disagree": 0, "too_close_to_tell": 4}, "mean_difference": 0.483, "mean_absolute_difference_as_percent_of_the_mean_size": 9.9, "mean_absolute_difference_in_changes_between_members_as_percent_of_their_mean_size": 14.2}, "r²SCAN-D4 against ωB97M-V": {"on_each_member's_sign": {"agree": 4, "disagree": 0, "too_close_to_tell": 2}, "on_each_pair's_order": {"agree": 12, "disagree": 0, "too_close_to_tell": 3}, "mean_difference": -10.1, "mean_absolute_difference_as_percent_of_the_mean_size": 72.0, "mean_absolute_difference_in_changes_between_members_as_percent_of_their_mean_size": 9.3}, "LC-ωPBE-D3(BJ) against ωB97M-V": {"on_each_member's_sign": {"agree": 5, "disagree": 0, "too_close_to_tell": 1}, "on_each_pair's_order": {"agree": 12, "disagree": 0, "too_close_to_tell": 3}, "mean_difference": 7.97, "mean_absolute_difference_as_percent_of_the_mean_size": 56.8, "mean_absolute_difference_in_changes_between_members_as_percent_of_their_mean_size": 17.4}, "ωB97M-V in C-PCM against ωB97M-V": {"on_each_member's_sign": {"agree": 3, "disagree": 1, "too_close_to_tell": 2}, "on_each_pair's_order": {"agree": 12, "disagree": 0, "too_close_to_tell": 3}, "mean_difference": -19.2, "mean_absolute_difference_as_percent_of_the_mean_size": 136.6, "mean_absolute_difference_in_changes_between_members_as_percent_of_their_mean_size": 46.4}, "CCSD(T) against ωB97M-V": {"on_each_member's_sign": {"agree": 2, "disagree": 0, "too_close_to_tell": 1}, "on_each_pair's_order": {"agree": 3, "disagree": 0}, "mean_difference": 6.67, "mean_absolute_difference_as_percent_of_the_mean_size": 59.7, "mean_absolute_difference_in_changes_between_members_as_percent_of_their_mean_size": 19.9}}}]}